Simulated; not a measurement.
{"series": "The 180° wall on (31-40), an IDB* with a kink every 3½ cells, whose step moves those kinks, in bulk CdSe that is strained across its polar axis", "what_changes": "the biaxial strain", "about": "These values are gathered from the members' own records, and the series may have further members that aren't given here. A pair of members is compared in the methods that have both. The methods disagree on it if two put it in opposite orders, each by more than any stated margin, and it's otherwise too close to tell if one is within that margin. Signs are counted likewise. A percentage is null where the mean size is within the margin. Agreement between methods doesn't show that they're right.", "quantities": [{"quantity": "the wall's energy, in mJ/m²", "methods_and_checks": ["Plane-wave PAW DFT at 0 K in the DFT code. r²SCAN+rVV10, r²SCAN and PBEsol each have their own structures, and the LDA and HSE06 are single points on the first's, scaled to their own lattices. No directly measured wall energy was found to check these against."], "members": [{"member": "0%", "r²SCAN+rVV10": 119.6, "r²SCAN": 104.4, "PBEsol": 103.4, "LDA": 123.0, "HSE06": 97.7}, {"member": "+3%", "r²SCAN+rVV10": 89.1, "r²SCAN": 78.0, "PBEsol": 77.7, "LDA": 93.0, "HSE06": 73.8}], "agreement": {"margin": 2.0, "all methods": {"on_each_member's_sign": {"agree": 2, "disagree": 0}, "on_each_pair's_order": {"agree": 1, "disagree": 0}}, "r²SCAN against r²SCAN+rVV10": {"on_each_member's_sign": {"agree": 2, "disagree": 0}, "on_each_pair's_order": {"agree": 1, "disagree": 0}, "mean_difference": -13.1, "mean_absolute_difference_as_percent_of_the_mean_size": 12.6, "mean_absolute_difference_in_changes_between_members_as_percent_of_their_mean_size": 13.4}, "PBEsol against r²SCAN+rVV10": {"on_each_member's_sign": {"agree": 2, "disagree": 0}, "on_each_pair's_order": {"agree": 1, "disagree": 0}, "mean_difference": -13.8, "mean_absolute_difference_as_percent_of_the_mean_size": 13.2, "mean_absolute_difference_in_changes_between_members_as_percent_of_their_mean_size": 15.7}, "LDA against r²SCAN+rVV10": {"on_each_member's_sign": {"agree": 2, "disagree": 0}, "on_each_pair's_order": {"agree": 1, "disagree": 0}, "mean_difference": 3.65, "mean_absolute_difference_as_percent_of_the_mean_size": 3.5, "mean_absolute_difference_in_changes_between_members_as_percent_of_their_mean_size": 1.6}, "HSE06 against r²SCAN+rVV10": {"on_each_member's_sign": {"agree": 2, "disagree": 0}, "on_each_pair's_order": {"agree": 1, "disagree": 0}, "mean_difference": -18.6, "mean_absolute_difference_as_percent_of_the_mean_size": 17.8, "mean_absolute_difference_in_changes_between_members_as_percent_of_their_mean_size": 21.6}}}, {"quantity": "the barrier to one step of the whole wall, in mJ/m²", "methods_and_checks": ["Plane-wave PAW DFT at 0 K in the DFT code. r²SCAN+rVV10, r²SCAN and PBEsol each have their own structures, and the LDA and HSE06 are single points on the first's, scaled to their own lattices. These barriers are for a periodic cell, and none has been checked against a measurement. In AlN eight defects' effects on one changed by 100% of their mean size, on average, in a cell of twice the area."], "members": [{"member": "0%", "r²SCAN+rVV10": 44.3, "r²SCAN": 43.8, "PBEsol": 47.4, "LDA": 51.3, "HSE06": 44.1}, {"member": "+3%", "r²SCAN+rVV10": 33.1, "r²SCAN": 33.6, "PBEsol": 36.1, "LDA": 38.7, "HSE06": 34.8}], "agreement": {"margin": 2.0, "all methods": {"on_each_member's_sign": {"agree": 2, "disagree": 0}, "on_each_pair's_order": {"agree": 1, "disagree": 0}}, "r²SCAN against r²SCAN+rVV10": {"on_each_member's_sign": {"agree": 2, "disagree": 0}, "on_each_pair's_order": {"agree": 1, "disagree": 0}, "mean_difference": 0.0, "mean_absolute_difference_as_percent_of_the_mean_size": 1.3, "mean_absolute_difference_in_changes_between_members_as_percent_of_their_mean_size": 8.9}, "PBEsol against r²SCAN+rVV10": {"on_each_member's_sign": {"agree": 2, "disagree": 0}, "on_each_pair's_order": {"agree": 1, "disagree": 0}, "mean_difference": 3.05, "mean_absolute_difference_as_percent_of_the_mean_size": 7.9, "mean_absolute_difference_in_changes_between_members_as_percent_of_their_mean_size": 0.9}, "LDA against r²SCAN+rVV10": {"on_each_member's_sign": {"agree": 2, "disagree": 0}, "on_each_pair's_order": {"agree": 1, "disagree": 0}, "mean_difference": 6.3, "mean_absolute_difference_as_percent_of_the_mean_size": 16.3, "mean_absolute_difference_in_changes_between_members_as_percent_of_their_mean_size": 12.5}, "HSE06 against r²SCAN+rVV10": {"on_each_member's_sign": {"agree": 2, "disagree": 0}, "on_each_pair's_order": {"agree": 1, "disagree": 0}, "mean_difference": 0.75, "mean_absolute_difference_as_percent_of_the_mean_size": 2.5, "mean_absolute_difference_in_changes_between_members_as_percent_of_their_mean_size": 17.0}}}]}